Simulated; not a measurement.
{"formula": "AuI5", "space_group": "C2/c", "property": "orbital make-up of the electronic states", "method": {"name": "r²SCAN+rVV10, with Löwdin's projections of the states", "program": "our DFT code", "known_error": "In our tests on 61 crystals, our DFT code and VASP agreed within 0.05 eV on a centre and 1 point on a share nine times in ten, but another choice of orbitals often changes a share by 10 to 60% of itself, and typically moves a centre by 0.1 eV, or by 0.3 for an early metal's d and 0.7 for a metal's p."}, "notes": ["Our DFT code projects the states on free atoms' orbitals, made orthogonal by Löwdin's method, and our own script averages over energy, so counts and shares are approximate.", "A shell's centre is the mean energy of the middle 80% of its filled states, over all its element's atoms, and its marks are the means around their 10% and 90% points. Its count includes its share of the bonds, so a formally empty shell has one too.", "Energies are from the valence-band top, and states are counted down to −12 eV, or −17 for I 5p. A shell may have gaps between its marks, so its centre is a mean and needn't be a level. Weight in a distant band can pull a mark far out, and the centre too.", "The shares of the highest filled and the lowest empty state are means over any states that are degenerate with them. Those within 0.3 eV can differ, since a flatter band nearby can outweigh that state.", "The rest of the states lies in shells that aren't named, such as most elements' outer s, or in no orbital, as between the atoms. Most metals' empty p shells aren't projected on, so their neighbours' counts and shares take in part of that weight.", "These states are calculated without spin–orbit coupling, which would split Au 5d and I 5p.", "The remaining notes are on the crystal's structure and ground state.", "With spin–orbit coupling a gap in r²SCAN+rVV10 is usually too narrow, so it needn't be nearer the real one than the gap without."], "caution": "The crystal's structure or ground state is in some doubt; see the notes after the results.", "values": {"filled_shells": {"Au 5d": {"electrons_per_atom": 9.4, "centre_eV": -4.29, "lower_mark_eV": -5.5, "upper_mark_eV": -2.5}, "I 5p": {"electrons_per_atom": 5.1, "centre_eV": -1.96, "lower_mark_eV": -4.8, "upper_mark_eV": -0.4}}, "shares_within_0.3_eV_of_the_valence_band_top_percent": {"I 5p": 96, "Au 5d": 3, "the rest": 1}, "shares_within_0.3_eV_of_the_conduction_band_bottom_percent": {"I 5p": 78, "Au 5d": 18, "the rest": 4}, "shares_of_the_highest_filled_state_percent": {"I 5p": 97, "Au 5d": 3}, "shares_of_the_lowest_empty_state_percent": {"I 5p": 75, "Au 5d": 21, "the rest": 4}}, "structure": {"cell": {"a": 17.053, "b": 4.39, "c": 13.135, "beta": 108.17}, "sites": [["Au", "4c", 0.25, 0.25, 0], ["I", "4e", 0, -0.0024, 0.25], ["I", "8f", 0.1111, 0.38, 0.0408], ["I", "8f", 0.1797, 0.0324, 0.3151]], "relaxed_in": "r²SCAN+rVV10", "starting_structure": "a guess, made by putting other elements into another crystal's structure, and relaxing or resizing it with learned potentials"}, "ground_state": {"method": "r²SCAN+rVV10", "program": "our DFT code", "energy_above_hull_meV_per_atom": 7, "magnetic_order": "none"}, "notes_on_the_results": {"notes": ["The remaining notes are on the crystal's structure and ground state.", "Learned potentials relaxed some other structures of this formula and put them higher, and DFT didn't calculate them, so one may still be lower.", "In our tests on compounds of Rh, Ir, Pd, Pt or Au with oxygen or a halogen, so narrow a gap in r²SCAN+rVV10 was typically 45 to 65% narrower than HSE06's, which may itself be too wide."]}, "run_times": {"this_property": ["Our DFT code, r²SCAN+rVV10 single point with density of states (12 atoms, 147 k-points, 845-point k-mesh for the density of states): 2.1 min on 16 vCPUs (Intel Xeon)."]}}